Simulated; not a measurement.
{"property": "how strain changes a point defect's energies", "host": "wurtzite GaN", "formula": "GaN", "defect": "Cd on a site of Ga paired with Sn on a site of Ga", "symbol": "Cd_Ga–Sn_Ga", "method": "Plane-wave PAW DFT, in a supercell of 300 sites with one k-point at Γ, Gaussian smearing of 0.01 eV and no symmetry, at 0 K and without vibrations, dispersion or spin–orbit coupling. Each charge starts from its own lowest site, structure and spin, which a search of many sites, rebonded shapes and random moves had found in r²SCAN and HSE06, without strain and with an older build. HSE06 relaxed the atoms to 0.005 eV/Å without strain, and to 0.01 at each strain of the series. DD-r²SCAN, r²SCAN and HSEsol each moved the atoms again, without strain. Each method has its own lattice and elastic constants, and its cutoff's middle is 510 eV in HSE06, 570 eV in DD-r²SCAN, 570 eV in r²SCAN and 570 eV in HSEsol. DD-r²SCAN is a dielectric-dependent global hybrid on r²SCAN, whose 18.4% of exact exchange is the inverse of r²SCAN's optical permittivity. G₀W₀ gives only the slope of the host's gap, on r²SCAN's orbitals and lattice and among 6×6×2 k-points, and warned that its gap or screening isn't converged. Each relaxed cell was searched for lower electronic states, with an open shell's net spin held. A strained one starts from the unstrained structure and magnetic order, so another form may come lower under strain. Dipoles come from the stress less the perfect supercell's, averaged over the defect's own symmetry. Charged formation energies have Kumagai and Oba's correction, with r²SCAN's static permittivity and its slope in the strain. Their dipoles take the band edge's own slope, in place of the program's estimated offset.", "known_error": "Against measurements, and as a share of their mean size, HSE06 missed the volumes of 12 dopants in Si, Ge, GaAs and diamond by 20% on average, the pressure shifts of 16 levels in Si, Ge, GaAs and InP by 19%, and the traceless dipoles of 6 defects in Si and diamond by 26%, with every clear sign right. Most of those levels' shifts are largely the band's own. No other host was checked, and so no oxide or nitride.", "definitions": "Strain and stress are positive in tension. The conventional cell's a lies along x and its b in the plane of x and y, and tensors are listed as xx, yy, zz, yz, xz and xy. The elastic dipole is minus the formation energy's slope in the strain, with the atoms' chemical potentials fixed. The relaxation volume is that energy's slope in the pressure, where 1 Å³ is 6.24 meV/GPa. It's the crystal's change of volume at a fixed number of sites. An atom's listed neighbours are only its nearest, and may leave out bonds that are over about a tenth longer. A charged defect's values depend on where its electrons go, and have the Fermi level tied to the valence band's top unless they name the conduction band. Where a strain splits either edge, dipoles and slopes take its mean, while the series takes the highest valence state and the lowest conduction one. Under biaxial strain the crystal is a film on the named plane with a free face, and under uniaxial stress a bar along the named direction with free sides, both by linear elasticity. Slopes are for the printed orientation under each equivalent plane or direction. The series takes at each sign the one that lowers the energy most, as if the defect could turn. Each charge is oriented and turned by itself, so the difference of two charges' printed slopes needn't be a level's. The values hold only for the printed form and its copies under the host's symmetry. Any form on an unlike site or along an unlike bond (basal instead of along c, or the reverse) wasn't strained, though it can lie close in energy and have slopes of the other sign.", "notes": ["r²SCAN has no value for the charge +1, since its spin was shared out differently."], "host_crystal": {"space_group": "P6_3mc", "a_b_c_Å": {"HSE06": [3.185, 3.185, 5.178], "DD-r²SCAN": [3.171, 3.171, 5.157], "r²SCAN": [3.184, 3.184, 5.184], "HSEsol": [3.162, 3.162, 5.143]}, "volume_per_atom_Å3": {"HSE06": 11.37, "DD-r²SCAN": 11.23, "r²SCAN": 11.38, "HSEsol": 11.13}, "bulk_modulus_GPa": {"HSE06": 199, "DD-r²SCAN": 209, "r²SCAN": 196, "HSEsol": 210}, "elastic_constants_in_HSE06_GPa": {"C11": 368, "C12": 134, "C13": 96, "C33": 402, "C44": 101, "C66": 117}, "band_gap_eV": {"HSE06": 3.22, "DD-r²SCAN": 3.81, "r²SCAN": 2.37, "HSEsol": 3.33}, "gap_under_pressure_meV_per_GPa": {"HSE06": 38.6, "DD-r²SCAN": 37.6, "r²SCAN": 35.7, "HSEsol": 36.7, "G₀W₀": 46.2}, "dipole_to_add_per_unit_charge_for_the_conduction_band_in_HSE06_eV": [5.9, 5.9, 11.2, 0.0, 0.0, 0.0]}, "states": [{"charge": 1, "net_spin_μB": 1, "structure_in_HSE06": {"point_group_within_0.04_Å": "m", "in_words": "One Cd has 4 N at 2.13 to 2.26 Å, and lies on a site of Ga, which in the perfect crystal has 4 neighbours at a mean 1.95 Å. One Sn has 4 N at 2.02 to 2.05 Å, and lies on a site of Ga, which in the perfect crystal has 4 neighbours at a mean 1.95 Å. The largest moments, in μB, are 0.51 on N.", "nearest_atoms_Å": ["Cd -0.83 0.48 1.30", "Sn 0.83 -0.48 -1.30", "N 0.98 -0.57 0.72", "N 2.49 0.50 -1.95", "N 0.81 -2.41 -1.96", "N -0.86 0.50 -1.92", "N -0.78 2.50 0.63", "N -2.56 -0.58 0.63", "N -0.79 0.46 3.55"]}, "Bader_charges_and_volumes_in_HSE06": "Cd +1.03 e and 15.2 Å³; Sn +2.08 e and 12.8 Å³; the perfect host's Ga +1.69 e and 9.1 Å³; the perfect host's N -1.69 e and 13.7 Å³", "elastic_dipole_eV": {"HSE06": [21.9, 22.2, 13.2, 0.0, 0.0, 0.3], "DD-r²SCAN": [23.0, 23.3, 14.1, -0.1, 0.1, 0.3], "HSEsol": [22.2, 22.5, 13.2, 0.0, 0.0, 0.3]}, "relaxation_volume_Å3": {"HSE06": 15.4, "DD-r²SCAN": 15.4, "HSEsol": 14.7}, "relaxation_volume_with_the_Fermi_level_at_the_conduction_band_Å3": {"HSE06": 21.5, "DD-r²SCAN": 21.5, "HSEsol": 20.6}, "slopes_of_the_formation_energy": {"meV_per_%_of_biaxial_strain": {"(0 0 1)": {"HSE06": -377, "DD-r²SCAN": -395, "HSEsol": -381}}, "meV_per_%_of_strain_under_uniaxial_stress": {"[1 0 0], [0 1 0]": {"HSE06": -126, "DD-r²SCAN": -131, "HSEsol": -125}, "[1 1 0]": {"HSE06": -132, "DD-r²SCAN": -137, "HSEsol": -132}}}}, {"charge": 0, "net_spin_μB": 0, "structure_in_HSE06": {"point_group_within_0.1_Å": "m", "in_words": "One Cd has 4 N at 2.16 to 2.20 Å, and lies on a site of Ga, which in the perfect crystal has 4 neighbours at a mean 1.95 Å. One Sn has 4 N at 2.00 to 2.04 Å, and lies on a site of Ga, which in the perfect crystal has 4 neighbours at a mean 1.95 Å.", "nearest_atoms_Å": ["Cd -0.82 0.48 1.33", "Sn 0.82 -0.48 -1.33", "N 0.99 -0.57 0.66", "N 2.49 0.50 -1.99", "N -0.86 0.49 -1.97", "N 0.81 -2.41 -1.99", "N -0.78 0.45 3.49", "N -0.78 2.50 0.57", "N -2.56 -0.58 0.57"]}, "Bader_charges_and_volumes_in_HSE06": "Cd +1.01 e and 15.2 Å³; Sn +2.08 e and 12.7 Å³", "elastic_dipole_eV": {"HSE06": [18.5, 18.7, 17.5, -0.2, 0.3, 0.2], "DD-r²SCAN": [19.4, 19.6, 18.4, -0.2, 0.4, 0.2], "r²SCAN": [18.7, 18.9, 17.8, -0.2, 0.4, 0.2], "HSEsol": [18.8, 19.0, 17.9, -0.2, 0.4, 0.2]}, "relaxation_volume_Å3": {"HSE06": 14.7, "DD-r²SCAN": 14.7, "r²SCAN": 15.1, "HSEsol": 14.2}, "slopes_of_the_formation_energy": {"meV_per_%_of_biaxial_strain": {"(0 0 1)": {"HSE06": -287, "DD-r²SCAN": -301, "r²SCAN": -292, "HSEsol": -289}}, "meV_per_%_of_strain_under_uniaxial_stress": {"[1 0 0], [0 1 0]": {"HSE06": -96, "DD-r²SCAN": -100, "r²SCAN": -97, "HSEsol": -95}, "[1 1 0]": {"HSE06": -100, "DD-r²SCAN": -104, "r²SCAN": -101, "HSEsol": -99}}}}], "levels": [{"transition": "(+1/0)", "above_the_valence_band_eV": {"HSE06": 0.11, "DD-r²SCAN": 0.35, "HSEsol": 0.06}, "growth_of_its_distance_from_the_valence_band_meV_per_GPa": {"HSE06": -4, "DD-r²SCAN": -5, "HSEsol": -4}, "growth_of_its_distance_from_the_conduction_band_meV_per_GPa": {"HSE06": 43, "DD-r²SCAN": 43, "HSEsol": 40}}], "agreement_of_the_methods": "Each of the defect's volumes and slopes has 3 to 4 methods. Of the 11 that aren't close to zero, they agree on every sign, and their range is a median 4% of the largest size. They agree on the order of the charges' volumes.", "series_in_HSE06": {"hydrostatic_pressure": {"volume_change_%": [-1.5, 0.0, 1.5], "pressure_GPa": [3.09, 0.0, -2.88], "band_gap_eV": [3.341, 3.225, 3.11], "charge_+1": {"change_in_formation_energy_meV": [289, 0, -281], "the_same_at_the_conduction_band_meV": [405, 0, -396], "mean_distance_from_Cd_to_its_4_nearest_N_Å": [2.16, 2.173, 2.186], "mean_distance_from_Sn_to_its_4_nearest_N_Å": [2.027, 2.035, 2.043]}, "charge_0": {"change_in_formation_energy_meV": [278, 0, -269], "mean_distance_from_Cd_to_its_4_nearest_N_Å": [2.163, 2.174, 2.185], "mean_distance_from_Sn_to_its_4_nearest_N_Å": [2.024, 2.033, 2.04]}, "(+1/0)_above_the_valence_band_eV": [0.098, 0.109, 0.122]}, "biaxial_strain_on_(0 0 1)": {"strain_%": [-2.0, -1.0, 0.0, 1.0, 2.0], "stress_GPa": [-9.77, -4.71, 0.0, 4.37, 8.4], "volume_change_per_unit_strain": 1.52, "band_gap_eV": [3.321, 3.282, 3.225, 3.094, 2.944], "rise_of_the_valence_top_beyond_its_mean_slope_meV": [15, 4, 0, 62, 137], "charge_+1": {"change_in_formation_energy_meV": [774, 382, 0, -312, -604], "the_same_at_the_conduction_band_meV": [870, 439, 0, -443, -885], "mean_distance_from_Cd_to_its_4_nearest_N_Å": [2.149, 2.161, 2.173, 2.185, 2.199], "mean_distance_from_Sn_to_its_4_nearest_N_Å": [2.017, 2.026, 2.035, 2.044, 2.053]}, "charge_0": {"change_in_formation_energy_meV": [579, 289, 0, -285, -566], "mean_distance_from_Cd_to_its_4_nearest_N_Å": [2.15, 2.162, 2.174, 2.187, 2.2], "mean_distance_from_Sn_to_its_4_nearest_N_Å": [2.015, 2.024, 2.033, 2.042, 2.051]}, "(+1/0)_above_the_valence_band_eV": [-0.086, 0.016, 0.109, 0.136, 0.148], "notes": ["At -2%, (+1/0) lies in the valence band, so the charge +1 isn't stable in the gap there, though the supercell holds it."]}, "uniaxial_stress_along_[1 0 0]_unless_another_is_named": {"strain_%": [-1.0, 0.0, 1.0], "stress_GPa": [-3.15, 0.0, 3.02], "volume_change_per_unit_strain": 0.52, "band_gap_eV": [3.206, 3.225, 3.166], "rise_of_the_valence_top_beyond_its_mean_slope_meV": [39, 0, 36], "charge_+1": {"direction": ["[1 0 0]", null, "[1 1 0]"], "change_in_formation_energy_meV": [162, 0, -98], "the_same_at_the_conduction_band_meV": [144, 0, -157], "mean_distance_from_Cd_to_its_4_nearest_N_Å": [2.169, 2.173, 2.177], "mean_distance_from_Sn_to_its_4_nearest_N_Å": [2.032, 2.035, 2.038]}, "charge_0": {"direction": ["[1 0 0]", null, "[1 1 0]"], "change_in_formation_energy_meV": [95, 0, -102], "mean_distance_from_Cd_to_its_4_nearest_N_Å": [2.17, 2.174, 2.179], "mean_distance_from_Sn_to_its_4_nearest_N_Å": [2.03, 2.033, 2.036]}, "(+1/0)_above_the_valence_band_eV": [0.041, 0.109, 0.106]}}, "run_times": ["HSE06 relaxation and search for lower states of the perfect supercell, in the DFT code (300 atoms): 44 s on one H100.", "HSE06 relaxation and search for lower states, in the DFT code, 2 runs (300 atoms): 49 to 53 s each on one H100.", "HSE06 relaxations and searches for lower states under strain of the perfect supercell, in the DFT code, 4 runs (300 atoms): 83 to 145 s each on one H200.", "HSE06 relaxations and searches for lower states under strain, in the DFT code, 2 runs (300 atoms): 331 to 404 s each on one H100.", "DD-r²SCAN relaxation and search for lower states of the perfect supercell, in the DFT code (300 atoms): 58 s on one H200.", "DD-r²SCAN relaxation and search for lower states, in the DFT code, 2 runs (300 atoms): 67 to 76 s each on one H100.", "r²SCAN relaxation and search for lower states of the perfect supercell, in the DFT code (300 atoms): 103 s on 32 vCPUs (AMD EPYC).", "r²SCAN relaxation and search for lower states, in the DFT code, 2 runs (300 atoms): 125 to 642 s each on 32 vCPUs (AMD EPYC 9755, Intel Xeon 6975P-C).", "HSEsol relaxation and search for lower states of the perfect supercell, in the DFT code (300 atoms): 53 s on one H200.", "HSEsol relaxation and search for lower states, in the DFT code, 2 runs (300 atoms): 65 to 86 s each on one H100."]}